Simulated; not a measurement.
{"material": "Pm-3m TmIn₃(100) on Fm-3m Rb₂PbCl₆(100)", "family": "metals on semiconductors and insulators", "design": {"substrate": "Rb2PbCl6", "film": "TmIn3", "fit": 1}, "method": "One abrupt interface between two stoichiometric slabs in vacuum, at 0 K, with the film strained to the substrate. Indices are on the axes of each space group's standard setting. Each crystal was relaxed beforehand in r²SCAN+rVV10 in VASP. The learned potential PET-MAD ranked its faces and endings, and with D3 chose the arrangement, and but for magnetic metals and some other magnets set the film's thinning and inner displacements and each slab's far face, which DFT holds as they are. r²SCAN+rVV10 in our DFT code (PAW, 480 eV, dipole correction) relaxed up to 6 Å on each side of the interface, and the same atoms of each slab alone, for up to three pairs of endings. The values are those of the pair with the highest work of separation less the cost of its two cuts, which is the potential's less what the bare slabs gain in DFT. Band edges are those of the unstrained bulk crystals in HSE06, plus any spin–orbit shift from r²SCAN in VASP, lined up by the atoms' potentials in each slab's middle, and followed to the interface along any field there.", "check_against_measurements": {"summary": "The barriers were compared with published measurements on 249 pairs, whatever face was measured and with a pair's two barriers related by its measured gap, and were 0.45 eV off for electrons and 0.53 for holes (root mean square), with the largest misses on wide gaps. Their differences between two substrates under one metal beat predicting none, though for electrons only narrowly without the gaps of over 5 eV, but those between two metals on one substrate didn't: they were 0.44 eV off against 0.38, though 70% of those measured at 0.2 eV or more had the right sign. The works were compared with those of 62 pairs, mostly from liquid drops on ceramics or glass and then raised by 28% (the median by which the solid metals' calculated surface energies exceed their liquids' measured surface tensions), and were 0.76 J/m² too high on average, most of all on nitrides, SiC and diamond, and their differences were worse than predicting none (1.04 against 0.54 J/m²). The dipole is unchecked. Where two metals' barriers were calculated to differ by 0.65 eV or more, the measured difference was typically a third of that, so a ranking of metals is the calculation's, and may not hold in real contacts. The 25 electron barriers that were calculated at 0.6 eV or less, with 1.5 eV or more for holes, were 0.5 eV too low on average. About a fifth of the library was added after this comparison: most of its magnets, ordered alloys and semimetals, every crystal of over 24 atoms, and those with Pr, Nd or a noble gas. Eleven electron barriers with those metals, seven of them Cr's, were then 0.77 eV off, or 0.43 without Cr on BN, which was 2.2 eV too low. Three more were stopped unfinished.", "properties": {"electron barrier": {"bar": "missed, with an error in a change of substrate of 0.63 eV, against a bar of 0.40 and 1.31 for predicting no change", "least_change_taken_as_resolved": "0.65 eV"}, "hole barrier": {"bar": "missed, with an error in a change of substrate of 0.80 eV, against a bar of 0.40 and 1.71 for predicting no change", "least_change_taken_as_resolved": "0.8 eV"}}, "failed": {"a barrier's change between two metals on one substrate": "an error of 0.44 eV, against a bar of 0.40 and 0.38 for predicting no change", "work of separation": "an error in a change of 1.04 J/m², against a bar of 0.45 and 0.54 for predicting no change"}}, "known_limit": "Against measurements of liquid metals on crystals with a gap, this method's works of separation did worse than predicting no change. They are those of ideal, clean faces, and can be many times the measured ones, above all on diamond, SiC and nitrides. Where our DFT code holds a lanthanide's 4f shell in the core, it uses pslibrary's PAW files with an added f projector. That projector was set by agreement with VASP, so a repeat in VASP isn't wholly independent. Our DFT code often warns that a k-mesh, which is shifted off Γ, lacks the crystal's symmetry. For 107 bulk crystals with that warning, the HSE06 gaps were within 0.1 eV of VASP's. Its effect on the slabs is untested.", "warnings": ["The 4f electrons of Tm are held in the core, as for a trivalent atom, by pslibrary's PAW files with an added f projector that was set by agreement with VASP.", "Nothing tests how far the two crystals would react in time, or whether this interface could be grown. Other faces, endings or oxygen contents can give very different values."], "caution": "Some of these results are doubtful; see the notes after them.", "substrate": {"formula": "Rb2PbCl6", "space_group": "Fm-3m", "lattice_lengths_A": [10.141, 10.141, 10.141], "face": "(100)", "cells_in_the_ending": 1, "outer_planes_before_relaxing": "RbCl, PbCl₄ at 2.5 Å (the cut goes through a plane of Rb₂Cl₂, and leaves it partly filled, with RbCl)", "on_the_relaxed_bare_face": "each element's outermost atom lies at a depth of 0.0 Å for Cl, 0.6 Å for Rb and 2.6 Å for Pb", "hse06_gap_eV": 2.28, "r2scan_rvv10_gap_without_spin_orbit_coupling_eV": 1.46, "spin_orbit_coupling_included": true, "bare_ionisation_energy_eV": 6.99, "bare_electron_affinity_eV": 4.71}, "film": {"formula": "TmIn3", "space_group": "Pm-3m", "lattice_lengths_A": [4.554, 4.554, 4.554], "face": "(100)", "cells_in_the_ending": 1, "outer_planes_before_relaxing": "In₂, TmIn at 2.3 Å", "on_the_relaxed_bare_face": "each element's outermost atom lies at a depth of 0.0 Å for In and 2.5 Å for Tm", "note": "The lattice lengths are the unstrained crystal's, and the bare levels the strained film's.", "bare_work_function_eV": 4.32}, "fit": "5 cells of TmIn₃(100) on 2 of Rb₂PbCl₆(100), with [02-1] along [001], in 102.8 Å² and 150 atoms; the film is strained by −0.4% and −0.4% in the plane and +0.5% along its normal", "values": {"electron_barrier_eV": 0.38, "hole_barrier_eV": 1.89, "work_of_separation_J_per_m2": 0.35, "shortest_distance_across_A": 2.63, "interface_dipole_eV": -0.77}, "standard_errors": {}, "definitions": {"electron_barrier_eV": "The substrate's conduction edge less the Fermi level.", "hole_barrier_eV": "The Fermi level less the substrate's valence edge.", "work_of_separation_J_per_m2": "The energy to part the interface into two relaxed slabs, with the film still strained.", "shortest_distance_across_A": "The shortest distance between an atom of the substrate and one of the film.", "interface_dipole_eV": "How far joining raises the film's levels against the substrate's, from where a common vacuum level puts them."}, "search": ["the learned potential PET-MAD, with D3's dispersion, relaxed 32 placings of 2 pairs of endings, and has a work of separation of 0.33 J/m² for this one", "Rb₂PbCl₆ ends, before relaxing and in one cell of its face, in RbCl, PbCl₄ at 2.5 Å (the cut goes through a plane of Rb₂Cl₂, and leaves it partly filled, with RbCl)", "TmIn₃ ends, before relaxing and in one cell of its face, in In₂, TmIn at 2.3 Å", "the potential has no spin, and was given Y in place of Tm"], "other_endings": [], "bonding": "shortest distance across 2.63 Å (In–Cl, the film's atom first); contacts within 1.17 times their covalent radii and 0.7 Å of both atoms' shortest: In–Cl 3.9 per nm² at 2.63–2.81 Å, In–Rb 3.9 per nm² at 3.99–4.06 Å", "structure": {"cell_A": [[7.171, 7.171, 0.0], [-7.171, 7.171, 0.0], [0.0, 0.0, 53.76]], "symbols": "Rb Cl Pb Cl Cl Cl Cl Cl Rb Rb Cl Pb Cl Cl Cl Cl Cl Rb Rb Cl Pb Cl Cl Cl Cl Cl Rb Rb Cl Pb Cl Cl Cl Cl Cl Rb Rb Cl Pb Cl Cl Cl Cl Cl Rb Rb Cl Pb Cl Cl Cl Cl Cl Rb Rb Cl Pb Cl Cl Cl Cl Cl Rb Rb Cl Pb Cl Cl Cl Cl Cl Rb Rb Cl Pb Cl Cl Cl Cl Cl Rb Rb Cl Pb Cl Cl Cl Cl Cl Rb Tm In In In Tm In In In Tm In In In Tm In In In Tm In In In Tm In In In Tm In In In Tm In In In Tm In In In Tm In In In Tm In In In Tm In In In Tm In In In Tm In In In Tm In In In", "substrate_atoms": 90, "positions_from_the_learned_potential_A": [[-0.01, 3.58, 7.52], [-0.0, 14.33, 6.98], [0.0, 14.34, 9.54], [-1.78, 8.96, 9.59], [1.78, 5.36, 9.58], [-1.78, 12.54, 9.59], [1.78, 1.79, 9.58], [-7.16, 7.17, 12.09], [-3.58, 7.17, 12.1], [0.0, 3.58, 12.19], [-3.59, 10.75, 12.15], [3.59, 3.59, 14.69], [1.79, 5.38, 14.69], [-1.79, 8.96, 14.69], [-5.38, 8.96, 14.69], [-1.79, 12.55, 14.69], [3.59, 3.59, 17.22], [0.0, 3.59, 17.22], [-3.59, 7.17, 17.22], [0.0, 0.0, 17.22], [0.0, 0.0, 19.76], [-1.79, 8.96, 19.76], [1.79, 5.38, 19.76], [5.38, 5.38, 19.76], [1.79, 1.79, 19.76], [0.0, 0.0, 22.29], [-3.59, 7.17, 22.29], [0.0, 3.59, 22.29], [3.59, 3.59, 22.3], [3.59, 3.59, 24.83], [1.79, 5.38, 24.83], [-1.79, 8.96, 24.83], [-5.38, 8.96, 24.83], [-1.79, 12.55, 24.83], [3.55, 3.56, 27.39], [0.0, 3.56, 27.28], [-3.6, 7.17, 27.41], [-7.06, 7.23, 27.37], [0.02, 14.32, 29.92], [-1.86, 8.96, 30.06], [1.84, 5.39, 30.04], [-1.84, 12.45, 29.89], [-5.24, 8.95, 30.29], [6.65, 6.86, 33.09], [-0.05, 3.59, 31.79], [-0.01, 10.75, 7.52], [-0.0, 7.16, 6.98], [0.0, 7.16, 9.54], [-1.78, 1.79, 9.59], [1.78, 12.53, 9.58], [-1.78, 5.36, 9.59], [1.78, 8.96, 9.58], [0.01, 7.17, 12.09], [3.59, 7.17, 12.1], [0.0, 10.75, 12.19], [3.58, 10.75, 12.15], [3.59, 10.76, 14.69], [-5.38, 5.38, 14.69], [5.38, 8.96, 14.69], [1.79, 8.96, 14.69], [-1.79, 5.38, 14.69], [3.59, 10.76, 17.22], [0.0, 10.76, 17.22], [3.59, 7.17, 17.22], [0.0, 7.17, 17.22], [0.0, 7.17, 19.76], [-1.79, 1.79, 19.76], [1.79, 12.55, 19.76], [-1.79, 5.38, 19.76], [1.79, 8.96, 19.76], [0.0, 7.17, 22.29], [3.59, 7.17, 22.29], [0.0, 10.76, 22.29], [3.59, 10.76, 22.3], [3.59, 10.76, 24.83], [1.79, 12.55, 24.83], [5.38, 8.96, 24.83], [1.79, 8.96, 24.83], [-1.79, 5.38, 24.83], [-3.58, 3.6, 27.39], [0.03, 10.81, 27.28], [3.63, 7.17, 27.39], [-0.03, 7.16, 27.31], [0.01, 7.2, 29.82], [5.29, 9.0, 30.02], [-5.26, 5.34, 30.13], [-1.86, 5.43, 30.08], [1.84, 9.01, 29.96], [0.3, 7.41, 33.0], [-0.03, 10.77, 31.82], [-0.06, 10.76, 46.64], [1.38, 7.89, 46.78], [2.1, 10.04, 44.39], [-0.77, 8.61, 44.39], [-0.05, 10.75, 42.04], [1.38, 7.89, 42.04], [2.08, 10.01, 39.71], [-0.75, 8.63, 39.69], [-0.05, 10.75, 37.3], [1.34, 7.91, 37.16], [2.28, 10.1, 34.92], [-1.06, 8.64, 34.98], [4.25, 9.32, 46.64], [5.68, 6.45, 46.78], [-0.77, 1.43, 44.39], [3.53, 7.17, 44.39], [4.25, 9.32, 42.04], [5.68, 6.45, 42.04], [-0.77, 1.4, 39.73], [3.53, 7.17, 39.71], [4.26, 9.26, 37.44], [5.72, 6.43, 37.14], [-0.72, 1.61, 35.08], [3.52, 7.17, 34.84], [-1.49, 6.45, 46.64], [-0.05, 3.58, 46.78], [0.66, 5.74, 44.39], [-2.21, 4.3, 44.39], [-1.49, 6.45, 42.04], [-0.05, 3.58, 42.04], [0.67, 5.77, 39.72], [-2.23, 4.3, 39.76], [-1.49, 6.49, 37.47], [-0.05, 3.59, 37.56], [0.61, 5.57, 35.06], [-2.15, 4.33, 35.06], [2.81, 5.02, 46.64], [-2.92, 9.32, 46.78], [-2.21, 11.47, 44.39], [2.1, 2.87, 44.39], [2.82, 5.02, 42.04], [-2.92, 9.32, 42.04], [-2.18, 11.5, 39.7], [2.12, 2.87, 39.75], [2.81, 5.08, 37.43], [-3.0, 9.36, 37.45], [-2.38, 11.39, 34.93], [2.04, 2.84, 35.05], [-5.79, 7.89, 46.64], [-4.36, 5.02, 46.78], [-3.64, 7.17, 44.39], [0.66, 12.91, 44.39], [-5.79, 7.89, 42.04], [-4.35, 5.02, 42.04], [-3.64, 7.17, 39.76], [0.64, 12.88, 39.69], [-5.79, 7.85, 37.47], [-4.28, 4.98, 37.45], [-3.65, 7.17, 34.98], [0.94, 12.85, 34.99]], "relaxed_positions_A": [[-0.01, 3.58, 7.52], [-0.0, 14.33, 6.98], [0.0, 14.34, 9.54], [-1.78, 8.96, 9.59], [1.78, 5.36, 9.58], [-1.78, 12.54, 9.59], [1.78, 1.79, 9.58], [-7.16, 7.17, 12.09], [-3.58, 7.17, 12.1], [0.0, 3.58, 12.19], [-3.59, 10.75, 12.15], [3.59, 3.59, 14.69], [1.79, 5.38, 14.69], [-1.79, 8.96, 14.69], [-5.38, 8.96, 14.69], [-1.79, 12.55, 14.69], [3.59, 3.59, 17.22], [0.0, 3.59, 17.22], [-3.59, 7.17, 17.22], [0.0, 0.0, 17.22], [0.0, 0.0, 19.76], [-1.79, 8.96, 19.76], [1.79, 5.38, 19.76], [5.38, 5.38, 19.76], [1.79, 1.79, 19.76], [0.0, 0.0, 22.29], [-3.59, 7.17, 22.29], [0.0, 3.59, 22.29], [3.59, 3.59, 22.3], [3.59, 3.59, 24.83], [1.79, 5.38, 24.83], [-1.79, 8.96, 24.83], [-5.38, 8.96, 24.83], [-1.79, 12.55, 24.83], [3.56, 3.57, 27.37], [-0.0, 3.55, 27.28], [-3.61, 7.17, 27.42], [-7.1, 7.21, 27.32], [0.03, 14.33, 29.87], [-1.88, 8.95, 30.01], [1.87, 5.42, 30.06], [-1.86, 12.46, 29.88], [-5.25, 8.99, 30.13], [6.86, 6.93, 33.07], [-0.04, 3.59, 31.73], [-0.01, 10.75, 7.52], [-0.0, 7.16, 6.98], [0.0, 7.16, 9.54], [-1.78, 1.79, 9.59], [1.78, 12.53, 9.58], [-1.78, 5.36, 9.59], [1.78, 8.96, 9.58], [0.01, 7.17, 12.09], [3.59, 7.17, 12.1], [0.0, 10.75, 12.19], [3.58, 10.75, 12.15], [3.59, 10.76, 14.69], [-5.38, 5.38, 14.69], [5.38, 8.96, 14.69], [1.79, 8.96, 14.69], [-1.79, 5.38, 14.69], [3.59, 10.76, 17.22], [0.0, 10.76, 17.22], [3.59, 7.17, 17.22], [0.0, 7.17, 17.22], [0.0, 7.17, 19.76], [-1.79, 1.79, 19.76], [1.79, 12.55, 19.76], [-1.79, 5.38, 19.76], [1.79, 8.96, 19.76], [0.0, 7.17, 22.29], [3.59, 7.17, 22.29], [0.0, 10.76, 22.29], [3.59, 10.76, 22.3], [3.59, 10.76, 24.83], [1.79, 12.55, 24.83], [5.38, 8.96, 24.83], [1.79, 8.96, 24.83], [-1.79, 5.38, 24.83], [-3.58, 3.59, 27.37], [0.01, 10.81, 27.29], [3.64, 7.17, 27.41], [0.0, 7.16, 27.26], [0.0, 7.19, 29.77], [5.27, 8.98, 30.01], [-5.24, 5.33, 30.07], [-1.85, 5.4, 29.98], [1.83, 9.01, 29.93], [0.15, 7.38, 33.02], [-0.03, 10.77, 31.76], [-0.06, 10.75, 46.56], [1.38, 7.88, 46.7], [2.09, 10.04, 44.31], [-0.78, 8.6, 44.31], [-0.06, 10.75, 41.97], [1.38, 7.88, 41.97], [2.08, 10.01, 39.68], [-0.76, 8.62, 39.67], [-0.06, 10.75, 37.38], [1.38, 7.9, 37.22], [2.24, 10.07, 34.96], [-0.99, 8.63, 35.05], [4.24, 9.32, 46.56], [5.68, 6.45, 46.7], [-0.78, 1.43, 44.31], [3.53, 7.17, 44.31], [4.25, 9.32, 41.97], [5.68, 6.45, 41.97], [-0.78, 1.4, 39.7], [3.53, 7.17, 39.7], [4.25, 9.28, 37.48], [5.68, 6.44, 37.21], [-0.72, 1.6, 35.13], [3.52, 7.17, 34.83], [-1.49, 6.45, 46.56], [-0.06, 3.58, 46.7], [0.66, 5.73, 44.31], [-2.21, 4.3, 44.31], [-1.49, 6.45, 41.97], [-0.06, 3.58, 41.97], [0.67, 5.76, 39.7], [-2.22, 4.29, 39.72], [-1.51, 6.48, 37.51], [-0.06, 3.58, 37.52], [0.6, 5.57, 35.12], [-2.22, 4.35, 35.07], [2.81, 5.02, 46.56], [-2.93, 9.32, 46.7], [-2.21, 11.47, 44.31], [2.09, 2.87, 44.31], [2.81, 5.02, 41.97], [-2.92, 9.32, 41.97], [-2.19, 11.49, 39.68], [2.11, 2.87, 39.72], [2.81, 5.05, 37.48], [-2.99, 9.35, 37.45], [-2.35, 11.42, 34.97], [2.09, 2.82, 35.07], [-5.8, 7.88, 46.56], [-4.36, 5.02, 46.7], [-3.64, 7.17, 44.31], [0.66, 12.9, 44.31], [-5.79, 7.88, 41.97], [-4.36, 5.02, 41.97], [-3.64, 7.17, 39.73], [0.65, 12.88, 39.67], [-5.77, 7.85, 37.52], [-4.29, 4.98, 37.45], [-3.65, 7.17, 34.96], [0.87, 12.87, 35.08]], "largest_force_eV_per_A": 0.026}, "notes_on_the_results": {"warnings": ["Rb₂PbCl₆'s bare levels, and so the dipole, are those of its partly filled plane, and may be far from a real surface's. So may the line-up, where the crystals hardly bond."]}, "run_times": ["structure search with the learned potential PET-MAD and D3 (150 atoms): 479 s on 16 vCPUs (AMD EPYC).", "r²SCAN+rVV10 potentials and edges of a bulk crystal in our DFT code (9 atoms): 5 s on 16 vCPUs (AMD EPYC).", "HSE06 band edges of a bulk crystal in our DFT code (9 atoms): 6 s on 16 vCPUs (AMD EPYC).", "r²SCAN+rVV10 relaxation of a slab in our DFT code, 3 runs (60 to 150 atoms): 51 to 616 s each on 16 vCPUs (AMD EPYC).", "r²SCAN+rVV10 single point of a slab in our DFT code (150 atoms): 283 s on 60 vCPUs (Intel Xeon).", "r²SCAN+rVV10 single point of a slab in our DFT code, 2 runs (60 to 90 atoms): 118 to 138 s each on 16 vCPUs (AMD EPYC, Intel Xeon)."]}